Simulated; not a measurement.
{"reaction": "Sc(Me-amd)Cp2 + SiH4 → Sc(SiH3)Cp2 + HMe-amd", "what": "Silylation in the gas: the SiH3 of SiH4 takes the place of Me-amd on Sc, and that leaves with its H.", "abbreviations": {"HMe-amd": "N,N'-dimethylacetamidine, C4H10N2", "Me-amd": "N,N'-dimethylacetamidinate, C4H9N2", "Cp": "cyclopentadienyl, C5H5"}, "about": "One reaction of two uncharged molecules in the gas. The first is a precursor for atomic layer or chemical vapour deposition, a fragment of one or the product of its earlier exchanges, and the other a co-reactant, etchant, by-product or radical that it may meet. Such reactions run where doses overlap, and are only analogues of those on a surface. The reaction was listed by rule, so the same pair may react faster in another way, and its molecules may never have been made. Each is taken as a monomer, though some, such as BH3 and many of Al's, dimerise. Formulas show which atoms are joined, and no multiple bonds.", "method": {"program": "PySCF 2.15.1, in Gaussian basis sets with density fitting. Elements beyond Kr have scalar-relativistic core potentials, and lighter ones no relativity.", "search": "The learned potential OrbMol-v2 searched each molecule's shapes, conformers and spins. It sought the path from random guesses with the bonds half made, and by drawing the free molecules together, and followed each saddle down on both sides. Isomers of one complex are taken to interconvert freely.", "structures": "The lowest few forms of each molecule and the lowest path's saddles were relaxed in ωB97X-D3(BJ), in def2-TZVP with def2-SVP on C and H. So were that path's intermediates, and the reactants' complex and the deepest one where the potential binds them by over 34 kJ/mol, in one whole spin. That functional also gave the harmonic vibrations (by finite differences), the dipoles, the Mayer bond orders and the Hirshfeld charges, whose free atoms are spherical, spin-restricted Hartree–Fock ones.", "energies": "Single points on those structures in def2-TZVPD, with no counterpoise correction. ωB97M-V is the main method, and each molecule has the spin that is lowest in it. Open shells are unrestricted, and so is a singlet saddle, pair's complex or molecule with a partly filled d shell, where ωB97X-D3(BJ) finds that lower. Those states were tested for stability only in that functional, from which the others start. The d⁰ molecules of Cr, Ru and Os were tested too, unless a doubt says otherwise, but are taken as open shells only where all four functionals prefer that by 8 kJ/mol or more, since exact exchange favours it. Other singlet molecules are restricted and untested. r²SCAN has no exact exchange, and usually puts barriers too low. Spin–orbit coupling is left out, but for the levels of free O, OH and halogen atoms, which are from separate first-order PBE0 runs in our DFT code.", "thermal_terms": "Ideal gases at 1 bar, of rigid rotors with unscaled harmonic vibrations, each in one conformer. The entropy of modes under about 100 cm⁻¹ is damped by Grimme's formula. All the methods share these terms.", "rates": "Transition-state theory from the free reactants over each saddle, with Eckart's tunnelling. That is in series with their meeting, as hard spheres 5 Å across, and with the products' parting, by detailed balance with such a meeting (or for a single product, with its falling apart at kT/h). They're forward rates, in the limit of high pressure, with any complex in a steady state. An error of 10 kJ/mol changes one eightfold at 300 °C. The shared entropies' error can be tenfold too, and isn't in the spread."}, "known_errors": ["Against measurements on small molecules, ωB97M-V missed three of our five marks. Its reaction enthalpies are off by 7 kJ/mol on average (8%) in 27 cases with no transition metal, which passed, and by 20 (24%) in 14 with one, which missed. Its 16 rates of abstraction are off threefold on average, which passed. Its 12 other rates are off twentyfold, and their changes between like cases by 106%, which missed. The worst are its only two of transition metals: Ti(NMe2)4 with NH3 is ten million times too slow, for no known reason, and Fe(CO)4 with H2, which changes spin, 20,000 times too fast. Its 20 activation energies are off by 7 kJ/mol (42%), which missed. In that order CCSD(T), which lacks that Ti case, is off by 6%, 16%, elevenfold, eightfold and 21%. Four more cases have no calculated rate. Nearly all the rates are of silanes and germanes, and none is of Mo, W, Ru, Rh or Ir, nor of an exchange between centres, a silylation, an addition to an oxo or a transfer of O.", "In 47 random cases with a rate, most of them small, a separate search from other random starts gave one over ten times higher in 1 (2%), by 300,000 times, and over ten times lower in 2.", "DFT refines only the potential's lowest saddle for a stage, unless that fails. "], "molecules": {"Sc(Me-amd)Cp2": {"spin": "singlet", "reacting_bonds": ["Sc–N 2.18 Å, order 0.58; summed over that group's 2 donor atoms, 1.16"], "charges_e": ["Sc +0.42"], "dipole_D": 2.59, "symmetry_number": 1}, "SiH4": {"spin": "singlet", "reacting_bonds": ["H–Si 1.48 Å, order 0.96"], "dipole_D": 0.0, "symmetry_number": 12}, "Sc(SiH3)Cp2": {"spin": "singlet", "reacting_bonds": ["Sc–Si 2.69 Å, order 0.87"], "charges_e": ["Sc +0.39"], "dipole_D": 4.23, "symmetry_number": 1}, "HMe-amd": {"spin": "singlet", "reacting_bonds": ["H–N 1.00 Å, order 0.97"], "dipole_D": 2.53, "symmetry_number": 1}}, "reaction_enthalpy_at_298_K_kJ_mol": {"ωB97M-V": 180.5, "PW6B95-D3(BJ)": 176.0, "PBE0-D3(BJ)": 165.7, "r²SCAN-D4": 182.7, "range": "17.0 kJ/mol, 10% of their mean size", "signs": "agree"}, "of_which_zero_point_kJ_mol": 9.2, "ωB97M-V_reaction_free_energy_at_1_bar_kJ_mol": {"100 °C": 162.3, "200 °C": 156.7, "300 °C": 151.1, "400 °C": 145.3}, "paths": [{"whole_spin": "singlet", "tries": 160, "path": "The lowest found. A lower one may exist.", "stages": [{"saddle_between": "the reactants' complex and the products' complex, by descents in DFT", "imaginary_mode_cm-1": "1335i", "enthalpy_over_the_free_reactants_at_298_K_kJ_mol": {"ωB97M-V": 124.5, "PW6B95-D3(BJ)": 110.6, "PBE0-D3(BJ)": 98.9, "r²SCAN-D4": 101.5, "range": "25.6 kJ/mol, 24% of their mean size", "signs": "agree"}, "of_which_zero_point_kJ_mol": 4.4, "entropy_at_298_K_J_mol_K": -170.3, "parting": ["Sc–N 2.21 Å, order 0.54; summed over that group's 2 donor atoms, 0.77", "H–Si 1.78 Å, order 0.40"], "forming": ["Sc–Si 2.91 Å, order 0.52", "H–N 1.37 Å, order 0.24"], "other_bonds_between_the_two": ["Sc–H 2.06 Å, order 0.17"], "charge_on_the_first_reactants_atoms_e": 0.13, "structure_Å": "Sc 0.00 0.00 0.00; C -1.96 1.50 -3.23; H -3.03 1.77 -3.12; H -1.80 1.11 -4.25; H -1.39 2.44 -3.16; N -1.49 0.61 -2.19; C -2.03 -0.59 -1.96; C -3.16 -1.13 -2.81; H -3.31 -0.55 -3.73; H -4.10 -1.13 -2.23; H -2.95 -2.17 -3.09; N -1.55 -1.27 -0.95; C -2.06 -2.57 -0.60; H -1.62 -2.88 0.35; H -3.16 -2.58 -0.47; H -1.82 -3.34 -1.35; C 2.17 -0.08 -1.20; H 2.47 0.72 -1.87; C 1.45 -1.24 -1.58; H 1.05 -1.46 -2.57; C 1.30 -2.06 -0.43; H 0.79 -3.02 -0.39; C 1.92 -1.40 0.66; H 1.98 -1.77 1.68; C 2.45 -0.17 0.18; H 2.98 0.57 0.78; C -0.47 1.77 1.68; H -0.07 2.78 1.57; C 0.17 0.70 2.35; H 1.15 0.73 2.82; C -0.70 -0.42 2.31; H -0.51 -1.40 2.74; C -1.88 -0.03 1.63; H -2.74 -0.67 1.43; C -1.73 1.31 1.22; H -2.45 1.90 0.65; Si 0.61 2.61 -1.13; H -0.51 1.29 -1.53; H -0.27 3.80 -0.86; H 1.24 2.86 -2.47; H 1.73 2.71 -0.15"}], "lowest_complexes_found": [{"what": "the products' complex", "enthalpy_over_the_free_reactants_at_298_K_kJ_mol": {"ωB97M-V": 58.1, "PW6B95-D3(BJ)": 49.2, "PBE0-D3(BJ)": 42.1, "r²SCAN-D4": 57.9, "range": "16.0 kJ/mol, 31% of their mean size", "signs": "agree"}, "entropy_at_298_K_J_mol_K": -164.3, "parting": ["Sc–N 2.30 Å, order 0.41", "H–Si 2.37 Å, order 0.10"], "forming": ["Sc–Si 2.73 Å, order 0.78", "H–N 1.02 Å, order 0.91"], "charge_on_the_first_reactants_atoms_e": 0.21}]}], "rates": {"°C": [100, 200, 300, 400], "log10_rate_constant_cm3_per_molecule_and_s": {"ωB97M-V": [-32.8, -28.8, -26.2, -24.3], "PW6B95-D3(BJ)": [-31.7, -27.3, -24.9, -23.2], "PBE0-D3(BJ)": [-30.2, -26.0, -23.8, -22.3], "r²SCAN-D4": [-32.6, -27.1, -24.2, -22.5], "range": [2.6, 2.8, 2.4, 2.0]}, "ωB97M-V_log10_chance_per_collision": [-23.5, -19.5, -16.9, -15.1], "ωB97M-V_limited_at_300_°C_by": "a saddle", "ωB97M-V_tunnelling_factor_at_the_highest_saddle": [1.0, 1.0, 1.0, 1.0]}, "run_times": ["search over shapes, conformers and spins, with the learned potential OrbMol-v2, 2 runs (25 to 36 atoms): 132 to 373 s each on 16 vCPUs (AMD EPYC).", "ωB97X-D3(BJ) relaxations and vibrations, and single points in four functionals, in PySCF (36 atoms): 10,709 s on 16 vCPUs (AMD EPYC).", "search over shapes, conformers and spins, with the learned potential OrbMol-v2, 2 runs (5 to 16 atoms): 13 to 56 s each on 4 vCPUs (AMD EPYC, Intel Xeon).", "ωB97X-D3(BJ) relaxations and vibrations, and single points in four functionals, in PySCF (5 atoms): 24 s on 4 vCPUs (AMD EPYC).", "ωB97X-D3(BJ) relaxations and vibrations, and single points in four functionals, in PySCF, 2 runs (16 to 25 atoms): 518 to 3,239 s each on 8 vCPUs (AMD EPYC, Intel Xeon).", "search for a reaction's path, with the learned potential OrbMol-v2, 2 runs (41 atoms): 3,766 to 4,899 s each on 16 vCPUs (AMD EPYC).", "ωB97X-D3(BJ) saddle search and vibrations, and single points in four functionals, in PySCF (41 atoms): 15,935 s on 32 vCPUs (AMD EPYC).", "ωB97X-D3(BJ) relaxation of a complex, its vibrations, and single points in four functionals, in PySCF (41 atoms): 10,245 s on 32 vCPUs (AMD EPYC)."]}